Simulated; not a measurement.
{"material": "Pnma BaCu₂Se₂(100) on P4mm BaTiO₃(110)", "family": "junctions of semiconductors and insulators", "design": {"substrate": "BaTiO3", "film": "BaCu2Se2", "fit": 1}, "method": "One abrupt interface between two stoichiometric slabs in vacuum, at 0 K, with the film strained to the substrate. Indices are on the axes of each space group's standard setting. Each crystal was relaxed beforehand in r²SCAN+rVV10 in VASP. The learned potential PET-MAD ranked its faces and endings, and with D3 chose the arrangement, and but for magnetic metals and some other magnets set the film's thinning and inner displacements and each slab's far face, which DFT holds as they are. r²SCAN+rVV10 in our DFT code (PAW, 480 eV, dipole correction) relaxed up to 6 Å on each side of the interface, and the same atoms of each slab alone, for up to three pairs of endings. The values are those of the pair with the highest work of separation less the cost of its two cuts, which is the potential's less what the bare slabs gain in DFT. Band edges are those of the unstrained bulk crystals in HSE06, plus any spin–orbit shift from r²SCAN in VASP, lined up by the atoms' potentials in each slab's middle, and followed to the interface along any field there.", "check_against_measurements": {"summary": "The valence offsets were compared with published measurements on 103 pairs, whatever face was measured, and the conduction offsets on 40, many of them derived from measured gaps. They were 0.91 and 0.93 eV off (root mean square). Half of the valence offsets were within 0.38 eV, but 19 missed by over 1 eV, and the worst by 3.9 eV. Sorted afterwards, those with a face that is said to be made neutral by a partly filled plane, or with a warning of a field, did no better than predicting no change, and those with a gap of over 6 eV were about 1.2 eV off. The work and the dipole are unchecked. About a fifth of the library was added after this comparison: most of its magnets, ordered alloys and semimetals, every crystal of over 24 atoms, and those with Pr, Nd or a noble gas.", "properties": {"valence offset": {"bar": "missed, with a mean error in a change of 0.92 eV, against a bar of 0.35 and 1.76 for predicting no change", "least_change_taken_as_resolved": "0.95 eV"}, "conduction offset": {"bar": "missed, with a mean error in a change of 0.70 eV, against a bar of 0.35 and 1.42 for predicting no change", "least_change_taken_as_resolved": "0.95 eV"}}}, "warnings": ["Nothing tests how far the two crystals would react in time, or whether this interface could be grown. Other faces, endings or oxygen contents can give very different values."], "caution": "Some of these results are doubtful; see the notes after them.", "substrate": {"formula": "BaTiO3", "space_group": "P4mm", "lattice_lengths_A": [3.976, 3.976, 4.038], "face": "(110)", "cells_in_the_ending": 1, "outer_planes_before_relaxing": "O, BaTiO at 1.4 Å, O₂ at 2.8 Å (the cut goes through a plane of O₂, and leaves it partly filled, with O)", "on_the_relaxed_bare_face": "each element's outermost atom lies at a depth of 0.0 Å for O, 1.0 Å for Ba and 1.2 Å for Ti", "hse06_gap_eV": 3.28, "r2scan_rvv10_gap_without_spin_orbit_coupling_eV": 2.21, "spin_orbit_coupling_included": true, "bare_ionisation_energy_eV": 6.91, "bare_electron_affinity_eV": 3.62}, "film": {"formula": "BaCu2Se2", "space_group": "Pnma", "lattice_lengths_A": [9.511, 4.175, 10.752], "face": "(100)", "cells_in_the_ending": 1, "outer_planes_before_relaxing": "Se, Ba₂ at 0.9 Å, Se at 1.7 Å, Cu₂ at 2.6 Å", "on_the_relaxed_bare_face": "each element's outermost atom lies at a depth of 0.0 Å for Se, 0.7 Å for Ba and 2.4 Å for Cu", "note": "The lattice lengths are the unstrained crystal's, and the bare levels the strained film's.", "hse06_gap_eV": 1.69, "r2scan_rvv10_gap_without_spin_orbit_coupling_eV": 1.0, "spin_orbit_coupling_included": true, "bare_ionisation_energy_eV": 4.15, "bare_electron_affinity_eV": 2.46}, "fit": "1 cell of BaCu₂Se₂(100) on 2 of BaTiO₃(110), with [010] along [001], in 45.4 Å² and 120 atoms; the film is strained by +4.6% and −3.3% in the plane and −0.4% along its normal", "values": {"valence_offset_eV": 3.09, "conduction_offset_eV": 1.5, "work_of_separation_J_per_m2": 1.48, "shortest_distance_across_A": 2.53, "interface_dipole_eV": 0.33, "alignment": "staggered (type II), with the lower conduction edge in BaTiO₃ and the higher valence edge in BaCu₂Se₂"}, "standard_errors": {"valence_offset_eV": 0.2, "conduction_offset_eV": 0.2, "interface_dipole_eV": 0.2}, "definitions": {"valence_offset_eV": "The film's valence edge less the substrate's.", "conduction_offset_eV": "The film's conduction edge less the substrate's.", "work_of_separation_J_per_m2": "The energy to part the interface into two relaxed slabs, with the film still strained.", "shortest_distance_across_A": "The shortest distance between an atom of the substrate and one of the film.", "interface_dipole_eV": "How far joining raises the film's levels against the substrate's, from where a common vacuum level puts them.", "standard_errors": "Rough allowances for tied endings, a field in a slab, charge in r²SCAN's bands or a semimetal's gap on the k-mesh. They aren't statistical, and leave out the method's own error."}, "search": ["the learned potential PET-MAD, with D3's dispersion, relaxed 48 placings of 3 pairs of endings, and has a work of separation of 1.60 J/m² for this one", "BaTiO₃ ends, before relaxing and in one cell of its face, in O, BaTiO at 1.4 Å, O₂ at 2.8 Å (the cut goes through a plane of O₂, and leaves it partly filled, with O)", "BaCu₂Se₂ ends, before relaxing and in one cell of its face, in Se, Ba₂ at 0.9 Å, Se at 1.7 Å, Cu₂ at 2.6 Å"], "other_endings": ["in the same DFT with BaCu₂Se₂ ending in Cu₂, Se at 0.5 Å, Se at 0.9 Å, Cu₂ at 1.4 Å, which ranks 0.47 J/m² behind: valence offset +2.64 eV, conduction offset +1.05 eV, dipole +1.22 eV and work of separation 1.06 J/m², with a bare ionisation energy of 5.48 eV for BaCu₂Se₂ and Cu–O nearest across (its joined cell's furthest atom, of Cu, moved 0.61 Å; less sure, for charge in r²SCAN's own bands)", "in the same DFT with BaCu₂Se₂ ending in Ba, Se at 0.8 Å, Cu₂ at 1.7 Å, Se at 2.1 Å (the cut goes through a plane of Ba₂, and leaves it partly filled, with Ba), which ranks 0.60 J/m² behind: valence offset +2.44 eV, conduction offset +0.85 eV, dipole −0.57 eV and work of separation 0.92 J/m², with a bare ionisation energy of 3.90 eV for BaCu₂Se₂ and Ba–O nearest across (its joined cell's furthest atom, of Cu, moved 1.41 Å; less sure, for a rearranged joined cell)"], "bonding": "shortest distance across 2.53 Å (Ba–O, the film's atom first); contacts within 1.17 times their covalent radii and 0.7 Å of both atoms' shortest: Ba–O 8.8 per nm² at 2.53–2.98 Å, Se–Ba 6.6 per nm² at 3.18–3.54 Å", "structure": {"cell_A": [[4.038, 0.0, 0.0], [0.0, 11.246, 0.0], [0.0, 0.0, 56.0]], "symbols": "O Ba Ti O O O Ba Ti O O O Ba Ti O O O Ba Ti O O O Ba Ti O O O Ba Ti O O O Ba Ti O O O Ba Ti O O O Ba Ti O O O Ba Ti O O O Ba Ti O O O Ba Ti O O O Ba Ti O O O Ba Ti O O Cu Cu Se Se Cu Cu Se Ba Ba Se Cu Cu Se Se Cu Cu Se Ba Ba Se Cu Cu Se Se Cu Cu Se Ba Ba Se Cu Cu Se Se Cu Cu Se Ba Ba Se Cu Cu Se Se Cu Cu Se Ba Ba Se", "substrate_atoms": 70, "positions_from_the_learned_potential_A": [[1.97, 1.4, 6.53], [4.04, 11.24, 7.55], [2.06, 2.59, 7.79], [3.96, 2.93, 7.71], [1.96, 4.35, 9.04], [1.98, 1.46, 9.2], [0.02, 2.79, 10.55], [2.1, 11.16, 10.51], [3.95, 11.24, 10.5], [1.97, 1.41, 11.93], [1.97, 4.22, 11.93], [0.01, 0.0, 13.34], [2.09, 2.81, 13.34], [3.95, 2.81, 13.34], [1.97, 4.22, 14.74], [1.97, 1.41, 14.74], [0.01, 2.81, 16.15], [2.09, 0.0, 16.15], [3.95, 0.0, 16.15], [1.97, 1.41, 17.56], [1.97, 4.22, 17.56], [0.01, 0.0, 18.96], [2.09, 2.81, 18.96], [3.95, 2.81, 18.96], [1.97, 4.19, 20.38], [1.98, 1.38, 20.39], [0.02, 2.83, 21.73], [2.12, 11.24, 21.74], [3.93, 11.23, 21.8], [1.96, 1.37, 23.17], [1.95, 4.28, 23.21], [0.02, 0.09, 25.13], [2.09, 2.68, 24.4], [3.95, 2.89, 24.48], [1.94, 1.74, 25.93], [1.97, 7.02, 6.53], [4.04, 5.62, 7.55], [2.06, 8.22, 7.79], [3.96, 8.55, 7.71], [1.96, 9.98, 9.04], [1.98, 7.08, 9.2], [0.02, 8.41, 10.55], [2.1, 5.54, 10.51], [3.95, 5.61, 10.5], [1.97, 7.03, 11.93], [1.97, 9.84, 11.93], [0.01, 5.62, 13.34], [2.09, 8.43, 13.34], [3.95, 8.43, 13.34], [1.97, 9.84, 14.74], [1.97, 7.03, 14.74], [0.01, 8.43, 16.15], [2.09, 5.62, 16.15], [3.95, 5.62, 16.15], [1.97, 7.03, 17.56], [1.97, 9.84, 17.56], [0.01, 5.62, 18.96], [2.09, 8.43, 18.96], [3.95, 8.43, 18.96], [1.97, 9.84, 20.42], [1.97, 7.05, 20.39], [0.02, 8.43, 21.79], [2.08, 5.64, 21.8], [3.93, 5.63, 21.76], [1.96, 6.99, 23.23], [1.97, 9.88, 23.28], [4.02, 5.6, 24.54], [2.06, 8.58, 24.53], [3.95, 8.33, 24.65], [1.94, 9.46, 26.09], [3.99, 6.95, 49.47], [3.98, 2.23, 49.17], [1.97, 8.21, 49.37], [3.99, 4.52, 49.07], [1.97, 10.43, 48.5], [1.97, 5.85, 48.38], [3.99, 0.33, 47.87], [1.97, 2.92, 46.83], [3.99, 8.4, 46.62], [1.97, 6.02, 45.89], [3.99, 0.33, 45.18], [3.99, 5.15, 44.96], [1.97, 10.19, 44.58], [3.99, 2.73, 44.28], [1.97, 7.76, 43.91], [1.97, 1.36, 43.7], [3.99, 6.86, 42.91], [1.97, 4.44, 42.18], [3.99, 10.06, 41.95], [1.97, 1.24, 41.22], [3.99, 6.99, 40.43], [3.99, 2.14, 40.23], [1.97, 8.35, 39.85], [3.99, 4.57, 39.55], [1.97, 10.78, 39.17], [1.97, 5.94, 38.96], [3.99, 0.44, 38.19], [1.97, 2.86, 37.45], [3.99, 8.49, 37.21], [1.97, 6.06, 36.48], [3.99, 0.31, 35.7], [3.99, 5.15, 35.5], [1.97, 10.19, 35.12], [3.99, 2.73, 34.82], [1.97, 7.76, 34.44], [1.97, 1.36, 34.23], [3.99, 6.86, 33.44], [1.97, 4.44, 32.71], [3.99, 10.03, 32.39], [1.97, 1.24, 31.81], [3.99, 6.94, 30.95], [3.99, 1.98, 30.76], [1.97, 8.26, 30.34], [3.99, 4.52, 30.16], [1.97, 10.55, 29.49], [1.96, 5.9, 29.44], [3.99, 0.31, 28.75], [1.97, 2.78, 28.2], [3.99, 8.35, 27.58], [1.99, 5.85, 27.0]], "relaxed_positions_A": [[1.97, 1.4, 6.53], [4.04, 11.24, 7.55], [2.06, 2.59, 7.79], [3.96, 2.93, 7.71], [1.96, 4.35, 9.04], [1.98, 1.46, 9.2], [0.02, 2.79, 10.55], [2.1, 11.16, 10.51], [3.95, 11.24, 10.5], [1.97, 1.41, 11.93], [1.97, 4.22, 11.93], [0.01, 0.0, 13.34], [2.09, 2.81, 13.34], [3.95, 2.81, 13.34], [1.97, 4.22, 14.74], [1.97, 1.41, 14.74], [0.01, 2.81, 16.15], [2.09, 0.0, 16.15], [3.95, 0.0, 16.15], [1.97, 1.41, 17.56], [1.97, 4.22, 17.56], [0.01, 0.0, 18.96], [2.09, 2.81, 18.96], [3.95, 2.81, 18.96], [1.97, 4.2, 20.37], [1.98, 1.38, 20.39], [0.01, 2.82, 21.73], [2.13, 11.24, 21.74], [3.94, 11.23, 21.78], [1.96, 1.37, 23.17], [1.95, 4.28, 23.19], [0.01, 0.08, 25.18], [2.08, 2.68, 24.41], [3.95, 2.89, 24.47], [1.95, 1.73, 25.93], [1.97, 7.02, 6.53], [4.04, 5.62, 7.55], [2.06, 8.22, 7.79], [3.96, 8.55, 7.71], [1.96, 9.98, 9.04], [1.98, 7.08, 9.2], [0.02, 8.41, 10.55], [2.1, 5.54, 10.51], [3.95, 5.61, 10.5], [1.97, 7.03, 11.93], [1.97, 9.84, 11.93], [0.01, 5.62, 13.34], [2.09, 8.43, 13.34], [3.95, 8.43, 13.34], [1.97, 9.84, 14.74], [1.97, 7.03, 14.74], [0.01, 8.43, 16.15], [2.09, 5.62, 16.15], [3.95, 5.62, 16.15], [1.97, 7.03, 17.56], [1.97, 9.84, 17.56], [0.01, 5.62, 18.96], [2.09, 8.43, 18.96], [3.95, 8.43, 18.96], [1.97, 9.84, 20.41], [1.96, 7.05, 20.37], [0.01, 8.43, 21.79], [2.08, 5.64, 21.79], [3.94, 5.63, 21.75], [1.96, 6.99, 23.21], [1.97, 9.88, 23.26], [4.02, 5.6, 24.54], [2.06, 8.57, 24.52], [3.95, 8.32, 24.63], [1.94, 9.46, 26.08], [3.99, 6.98, 49.48], [3.98, 2.26, 49.19], [1.97, 8.24, 49.39], [3.99, 4.55, 49.08], [1.97, 10.46, 48.51], [1.97, 5.87, 48.39], [3.99, 0.36, 47.88], [1.97, 2.95, 46.85], [3.99, 8.43, 46.63], [1.97, 6.05, 45.91], [3.99, 0.36, 45.2], [3.99, 5.18, 44.98], [1.97, 10.22, 44.6], [3.99, 2.76, 44.3], [1.97, 7.79, 43.92], [1.97, 1.39, 43.72], [3.99, 6.89, 42.93], [1.97, 4.47, 42.2], [3.99, 10.09, 41.97], [1.97, 1.27, 41.23], [3.99, 7.02, 40.45], [3.99, 2.17, 40.24], [1.97, 8.38, 39.86], [3.99, 4.6, 39.56], [1.97, 10.81, 39.19], [1.97, 5.97, 38.98], [3.99, 0.47, 38.2], [1.97, 2.89, 37.47], [3.99, 8.52, 37.23], [1.97, 6.09, 36.5], [3.99, 0.34, 35.71], [3.99, 5.18, 35.51], [1.97, 10.22, 35.13], [3.99, 2.76, 34.83], [1.97, 7.79, 34.46], [1.97, 1.39, 34.25], [3.99, 6.89, 33.46], [1.97, 4.47, 32.73], [3.99, 10.05, 32.41], [1.97, 1.28, 31.81], [3.99, 6.92, 30.95], [3.99, 2.07, 30.85], [1.97, 8.28, 30.35], [3.99, 4.52, 30.15], [1.97, 10.56, 29.48], [1.97, 5.94, 29.45], [3.99, 0.28, 28.71], [1.97, 2.76, 28.23], [3.99, 8.36, 27.61], [1.98, 5.84, 27.0]], "largest_force_eV_per_A": 0.022}, "notes_on_the_results": {"warnings": ["The slab of BaTiO₃ carries a field, by which its levels are put 0.13 eV lower at the interface than in its middle. The values are less sure for that.", "BaTiO₃'s bare levels, and so the dipole, are those of its partly filled plane, and may be far from a real surface's. So may the line-up, where the crystals hardly bond.", "The slab of BaCu₂Se₂ carries a field, by which its levels are put 0.60 eV higher at the interface than in its middle. The values are less sure for that.", "In r²SCAN's narrower gaps the two crystals' bands overlap, so charge that passes between them may make the offsets too small.", "The joined cell has rearranged, moving an atom of O in BaTiO₃ by 2.4 Å, and another search could end elsewhere."]}, "run_times": ["structure search with the learned potential PET-MAD and D3 (120 atoms): 374 s on 16 vCPUs (AMD EPYC).", "r²SCAN+rVV10 potentials and edges of a bulk crystal in our DFT code, 2 runs (5 to 20 atoms): 7 to 10 s each on 16 vCPUs (AMD EPYC, Intel Xeon).", "HSE06 band edges of a bulk crystal in our DFT code (5 atoms): 14 s on 16 vCPUs (Intel Xeon).", "HSE06 band edges of a bulk crystal in our DFT code (20 atoms): 23 s on 60 vCPUs (AMD EPYC).", "r²SCAN+rVV10 relaxation of a slab in our DFT code, 7 runs (50 to 120 atoms): 49 to 767 s each on 16 vCPUs (AMD EPYC, Intel Xeon).", "r²SCAN+rVV10 single point of a slab in our DFT code, 7 runs (50 to 120 atoms): 31 to 232 s each on 16 vCPUs (AMD EPYC, Intel Xeon)."]}